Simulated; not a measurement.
{"formula": "Y2IrAl4Ge2", "space_group": "I4/mmm", "property": "Bader charges", "method": {"name": "r²SCAN, with Bader's analysis of the density", "program": "our DFT code", "known_error": "In our tests on over 100 crystals, our DFT code's and VASP's mean charges of an element differed by 0.01 e in the median, and by about 0.3 e at most, in perchlorates, where our DFT code's match a calculation with all the electrons."}, "notes": ["A Bader charge is not an oxidation state: in a salt it's usually smaller, and in an alloy it also counts how the atoms share the space.", "Our own script averages the atoms' charges, and gives any maximum of the density on a bond between two like atoms of a non-metal or metalloid to those atoms.", "Electrons between the atoms, as in an electride, count as an atom's unless the density has a maximum there.", "The values leave out spin–orbit coupling."], "structure": {"cell": {"a": 4.205, "c": 19.559}, "sites": [["Y", "4e", 0, 0, 0.1845], ["Ir", "2a", 0, 0, 0], ["Al", "8g", 0, 0.5, 0.0683], ["Ge", "4e", 0, 0, 0.3362]], "relaxed_in": "r²SCAN", "starting_structure": "a guess, made by putting other elements into another crystal's structure, and relaxing or resizing it with learned potentials"}, "values": {"mean_charges_e": {"Y": 1.56, "Ir": -5.41, "Al": 1.67, "Ge": -2.19}, "mean_basin_volumes_Å3": {"Y": 16.6, "Ir": 41.5, "Al": 8.3, "Ge": 32.4}}, "ground_state": {"method": "r²SCAN", "program": "our DFT code", "energy_above_hull_meV_per_atom": 0, "magnetic_order": "none"}, "run_times": {"this_property": ["Our DFT code, r²SCAN single point with Bader charges (9 atoms, 576 k-points): 24 s on 4 vCPUs (AMD EPYC)."]}}